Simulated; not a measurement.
{"formula": "Ba2Cu2AlF12", "space_group": "P-1", "property": "orbital make-up of the electronic states", "method": {"name": "r²SCAN, with Löwdin's projections of the states", "program": "our DFT code", "known_error": "In our tests on 61 crystals, our DFT code and VASP agreed within 0.05 eV on a centre and 1 point on a share nine times in ten, but another choice of orbitals often changes a share by 10 to 60% of itself, and typically moves a centre by 0.1 eV, or by 0.3 for an early metal's d and 0.7 for a metal's p."}, "notes": ["Our DFT code projects the states on free atoms' orbitals, made orthogonal by Löwdin's method, and our own script averages over energy, so counts and shares are approximate.", "A shell's centre is the mean energy of the middle 80% of its filled states, over all its element's atoms, and its marks are the means around their 10% and 90% points. Its count includes its share of the bonds, so a formally empty shell has one too.", "What a shell has below the lowest energy that is counted, as in the 2s bands of N, O and F, is left out, so its count can be short.", "Energies are from the valence-band top, and states are counted down to −12 eV, or −17 for Ba 5p. A shell may have gaps between its marks, so its centre is a mean and needn't be a level. Weight in a distant band can pull a mark far out, and the centre too.", "The shares of the highest filled and the lowest empty state are means over any states that are degenerate with them. Those within 0.3 eV can differ, since a flatter band nearby can outweigh that state.", "The rest of the states lies in shells that aren't named, such as most elements' outer s, or in no orbital, as between the atoms. Most metals' empty p shells aren't projected on, so their neighbours' counts and shares take in part of that weight.", "The empty d shell of Ba is projected on for the shares, and not for the counts.", "The d shell of Ba is wide enough to take in part of the neighbours' states, so its weight in the filled states can be too high.", "These states are calculated without spin–orbit coupling, which would split Ba 5p.", "The remaining notes are on the crystal's structure and ground state.", "r²SCAN can choose the wrong magnetic order, or give one to a crystal that really has none."], "caution": "The crystal's structure or ground state is in some doubt; see the notes after the results.", "structure": {"cell": {"a": 5.196, "b": 6.824, "c": 7.37, "alpha": 64.43, "beta": 70.61, "gamma": 73.6}, "sites": [["Ba", "2i", 0.2027, 0.2957, 0.2628], ["Cu", "2i", 0.4482, 0.7264, 0.3274], ["Al", "1a", 0, 0, 0], ["F", "2i", 0.0454, 0.7296, 0.0056], ["F", "2i", 0.1007, 0.8937, 0.2454], ["F", "2i", 0.2544, 0.4689, 0.5372], ["F", "2i", 0.323, 0.8526, 0.528], ["F", "2i", 0.3597, 1.0179, 0.8553], ["F", "2i", 0.4569, 0.4111, 0.8596]], "relaxed_in": "r²SCAN", "starting_structure": "a guess, made by putting other elements into another crystal's structure, and relaxing or resizing it with learned potentials"}, "values": {"filled_shells": {"Ba 5p": {"electrons_per_atom": 6.0, "centre_eV": -10.33, "lower_mark_eV": -10.4, "upper_mark_eV": -9.3}, "Cu 3d": {"electrons_per_atom": 8.9, "centre_eV": -3.38, "lower_mark_eV": -5.9, "upper_mark_eV": -1.4}, "Al 3p": {"electrons_per_atom": 0.5, "centre_eV": -5.14, "lower_mark_eV": -6.5, "upper_mark_eV": -3.2}, "F 2p": {"electrons_per_atom": 5.7, "centre_eV": -3.64, "lower_mark_eV": -5.8, "upper_mark_eV": -2.0}}, "shares_within_0.3_eV_of_the_valence_band_top_percent": {"Cu 3d": 70, "F 2p": 27, "the rest": 3}, "shares_within_0.3_eV_of_the_conduction_band_bottom_percent": {"Cu 3d": 66, "F 2p": 32, "the rest": 2}, "shares_of_the_highest_filled_state_percent": {"Cu 3d": 68, "F 2p": 29, "the rest": 2}, "shares_of_the_lowest_empty_state_percent": {"Cu 3d": 66, "F 2p": 31, "the rest": 2}}, "ground_state": {"method": "r²SCAN", "program": "our DFT code", "energy_above_hull_meV_per_atom": 0, "magnetic_order": "antiferromagnetic", "kind_of_order_is_decided_in_this_method": false}, "notes_on_the_results": {"notes": ["The highest energy at which Ba 5p holds most of the states is −10.21 eV, and the next band begins 3.00 eV above that.", "The remaining notes are on the crystal's structure and ground state.", "The magnetic order is undecided, since the lowest states are too close to rank with confidence.", "Without a U, the gap in r²SCAN of a compound with moments on an open d shell can be several times too narrow."]}, "run_times": {"this_property": ["Our DFT code, r²SCAN single point with density of states, 2 runs (34 atoms, 72 k-points, 440-point k-mesh for the density of states, spin-polarised): 5.0 to 5.3 min each on 16 vCPUs (AMD EPYC).", "Of these, the runs added for the analysis of the shells (methods run: r²SCAN) used 79 vCPU-minutes.", "Of these, the runs added for the analysis of the band edges (methods run: r²SCAN) used 85 vCPU-minutes.", "A calculation may also rest on runs that weren't added for it."]}}